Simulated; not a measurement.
{"formula": "CaAuIn4", "space_group": "Cmcm", "property": "orbital make-up of the electronic states", "method": {"name": "r²SCAN, with Löwdin's projections of the states", "program": "our DFT code", "known_error": "In our tests on 61 crystals, our DFT code and VASP agreed within 0.05 eV on a centre and 1 point on a share nine times in ten, but another choice of orbitals often changes a share by 10 to 60% of itself, and typically moves a centre by 0.1 eV, or by 0.3 for an early metal's d and 0.7 for a metal's p."}, "notes": ["Our DFT code projects the states on free atoms' orbitals, made orthogonal by Löwdin's method, and our own script averages over energy, so counts and shares are approximate.", "A shell's centre is the mean energy of the middle 80% of its filled states, over all its element's atoms, and its marks are the means around their 10% and 90% points. Its count includes its share of the bonds, so a formally empty shell has one too.", "Energies are from the Fermi level, and states are counted down to −12 eV, or −17 for In 5s and In 5p. A shell may have gaps between its marks, so its centre is a mean and needn't be a level. Weight in a distant band can pull a mark far out, and the centre too.", "Densities of states are of both spins, and are converged to about 5%, except beside narrow peaks and in dips. Those at the Fermi level are averaged over about 0.1 eV, so beside a steep edge they take in its tail.", "The rest of the states lies in shells that aren't named, such as most elements' outer s, or in no orbital, as between the atoms. Most metals' empty p shells aren't projected on, so their neighbours' counts and shares take in part of that weight.", "The empty d shell of Ca is projected on for the shares, and not for the counts.", "The d shell of Ca is wide enough to take in part of the neighbours' states, so its weight at the Fermi level can be too high.", "These states are calculated without spin–orbit coupling, which would split Au 5d and In 5p."], "values": {"filled_shells": {"Au 5d": {"electrons_per_atom": 9.6, "centre_eV": -5.48, "lower_mark_eV": -6.4, "upper_mark_eV": -4.3}, "In 5s": {"electrons_per_atom": 1.2, "centre_eV": -5.57, "lower_mark_eV": -8.9, "upper_mark_eV": -1.6}, "In 5p": {"electrons_per_atom": 2.2, "centre_eV": -3.31, "lower_mark_eV": -7.5, "upper_mark_eV": -0.7}}, "states_at_the_fermi_level_per_eV_per_atom": 0.26, "mean_states_per_eV_per_atom_in_ranges_from_the_fermi_level": {"−1.5 to 0 eV": 0.36, "−0.3 to 0 eV": 0.26, "0 to 0.3 eV": 0.28, "0 to 1.5 eV": 0.38}, "shares_at_the_fermi_level_percent": {"In 5p": 56, "In 5s": 19, "Ca 3d": 15, "Au 5d": 3, "the rest": 7}, "states_at_the_fermi_level_per_eV_per_atom_of_its_element": {"Ca 3d": 0.24, "Au 5d": 0.052, "In 5s": 0.074, "In 5p": 0.22}}, "structure": {"cell": {"a": 4.537, "b": 16.794, "c": 7.732}, "sites": [["Ca", "4c", 0, 0.371, 0.25], ["Au", "4c", 0, 0.7275, 0.25], ["In", "4a", 0, 0, 0], ["In", "4c", 0, 0.5601, 0.25], ["In", "8f", 0, 0.1785, 0.0493]], "relaxed_in": "r²SCAN", "starting_structure": "a guess, made by putting other elements into a known structure and scaling its cell"}, "ground_state": {"method": "r²SCAN", "program": "our DFT code", "energy_above_hull_meV_per_atom": 19, "magnetic_order": "none"}, "notes_on_the_results": {"notes": ["Within 1.5 eV of the Fermi level the density of states, per eV and atom and averaged over about 0.1 eV, is highest (0.52) at the upper end of that range. Within 1.5 eV of the Fermi level it is lowest (0.25) at −0.05 eV."]}, "run_times": {"this_property": ["Our DFT code, r²SCAN single point with density of states, 2 runs (12 atoms, 320 k-points, 2,025-point k-mesh for the density of states): 51 to 68 s each on 16 vCPUs (Intel Xeon).", "Of these, the runs added for the analysis of the shells (methods run: r²SCAN) used 14 vCPU-minutes.", "Of these, the runs added for the analysis of the Fermi level (methods run: r²SCAN) used 18 vCPU-minutes.", "A calculation may also rest on runs that weren't added for it."]}}